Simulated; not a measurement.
{"property": "how strain changes a point defect's energies", "host": "wurtzite AlN", "formula": "AlN", "defect": "B on a site of Al paired with Ca on a site of Al", "symbol": "B_Al–Ca_Al", "method": "Plane-wave PAW DFT, in a supercell of 300 sites with one k-point at Γ, Gaussian smearing of 0.01 eV and no symmetry, at 0 K and without vibrations, dispersion or spin–orbit coupling. Each charge starts from its own lowest site, structure and spin, which a search of many sites, rebonded shapes and random moves had found in r²SCAN and HSE06, without strain and with an older build. HSE06 relaxed the atoms to 0.005 eV/Å without strain, and to 0.01 at each strain of the series. DD-r²SCAN and r²SCAN each moved the atoms again, without strain. Each method has its own lattice and elastic constants, and its cutoff's middle is 510 eV in HSE06, 570 eV in DD-r²SCAN and 570 eV in r²SCAN. DD-r²SCAN is a dielectric-dependent global hybrid on r²SCAN, whose 23.6% of exact exchange is the inverse of r²SCAN's optical permittivity. G₀W₀ gives only the slope of the host's gap, on r²SCAN's orbitals and lattice and among 6×6×2 k-points, and warned that its gap or screening isn't converged. Each relaxed cell was searched for lower electronic states, with an open shell's net spin held. A strained one starts from the unstrained structure and magnetic order, so another form may come lower under strain. Dipoles come from the stress less the perfect supercell's, averaged over the defect's own symmetry. Charged formation energies have Kumagai and Oba's correction, with r²SCAN's static permittivity and its slope in the strain. Their dipoles take the band edge's own slope, in place of the program's estimated offset.", "known_error": "Against measurements, and as a share of their mean size, HSE06 missed the volumes of 12 dopants in Si, Ge, GaAs and diamond by 20% on average, the pressure shifts of 16 levels in Si, Ge, GaAs and InP by 19%, and the traceless dipoles of 6 defects in Si and diamond by 26%, with every clear sign right. Most of those levels' shifts are largely the band's own. No other host was checked, and so no oxide or nitride.", "definitions": "Strain and stress are positive in tension. The conventional cell's a lies along x and its b in the plane of x and y, and tensors are listed as xx, yy, zz, yz, xz and xy. The elastic dipole is minus the formation energy's slope in the strain, with the atoms' chemical potentials fixed. The relaxation volume is that energy's slope in the pressure, where 1 Å³ is 6.24 meV/GPa. It's the crystal's change of volume at a fixed number of sites. An atom's listed neighbours are only its nearest, and may leave out bonds that are over about a tenth longer. A charged defect's values depend on where its electrons go, and have the Fermi level tied to the valence band's top unless they name the conduction band. Where a strain splits either edge, dipoles and slopes take its mean, while the series takes the highest valence state and the lowest conduction one. Under biaxial strain the crystal is a film on the named plane with a free face, and under uniaxial stress a bar along the named direction with free sides, both by linear elasticity. Slopes are for the printed orientation under each equivalent plane or direction. The series takes at each sign the one that lowers the energy most, as if the defect could turn. Each charge is oriented and turned by itself, so the difference of two charges' printed slopes needn't be a level's. The values hold only for the printed form and its copies under the host's symmetry. Any form on an unlike site or along an unlike bond (basal instead of along c, or the reverse) wasn't strained, though it can lie close in energy and have slopes of the other sign.", "notes": ["At a biaxial strain of -2% in HSE06, the charge -1 may have changed its form, as an atom moved 0.45 Å and its energy is 64 meV lower than the stresses account for."], "host_crystal": {"space_group": "P6_3mc", "a_b_c_Å": {"HSE06": [3.105, 3.105, 4.968], "DD-r²SCAN": [3.094, 3.094, 4.951], "r²SCAN": [3.107, 3.107, 4.979]}, "volume_per_atom_Å3": {"HSE06": 10.37, "DD-r²SCAN": 10.26, "r²SCAN": 10.41}, "bulk_modulus_GPa": {"HSE06": 212, "DD-r²SCAN": 220, "r²SCAN": 210}, "elastic_constants_in_HSE06_GPa": {"C11": 406, "C12": 140, "C13": 110, "C33": 381, "C44": 123, "C66": 133}, "band_gap_eV": {"HSE06": 5.62, "DD-r²SCAN": 6.79, "r²SCAN": 4.91}, "gap_under_pressure_meV_per_GPa": {"HSE06": 43.7, "DD-r²SCAN": 43.8, "r²SCAN": 42.1, "G₀W₀": 47.5}, "dipole_to_add_per_unit_charge_for_the_conduction_band_in_HSE06_eV": [12.2, 12.2, 4.4, 0.0, 0.0, 0.0]}, "states": [{"charge": 1, "net_spin_μB": 2, "structure_in_HSE06": {"point_group_within_0.04_Å": "1", "in_words": "One Ca has 4 N at 2.18 to 2.26 Å and 3 Al at 3.06 to 3.11 Å, and lies 0.22 Å from a site of Al, which in the perfect crystal has 4 neighbours at a mean 1.89 Å. One B has 3 N at 1.44 to 1.54 Å, and lies 0.64 Å from a site of Al, which in the perfect crystal has 4 neighbours at a mean 1.89 Å. The host's other largest moves are N by 0.52 Å and N by 0.43 Å. The largest moments, in μB, are 0.71 on N and 0.64 on N.", "nearest_atoms_Å": ["B 1.03 0.56 -1.07", "Ca -1.03 -0.56 1.07", "N 0.84 0.45 0.36", "N 1.93 -0.48 -1.75", "N 0.58 1.86 -1.75", "N -1.06 -2.69 0.61", "N -2.98 0.45 0.56", "N -1.07 -0.64 3.33", "N -1.32 -0.80 -1.82", "Al 0.57 2.10 1.24", "Al -1.08 -2.60 -1.21", "Al -2.77 0.30 -1.34"]}, "Bader_charges_and_volumes_in_HSE06": "Ca +1.47 e and 11.4 Å³; B +2.23 e and 2.1 Å³; the perfect host's Al +2.48 e and 3.7 Å³; the perfect host's N -2.48 e and 17.0 Å³", "elastic_dipole_eV": {"HSE06": [13.2, 6.5, 13.0, 0.6, 2.4, 5.7], "DD-r²SCAN": [13.9, 6.9, 13.5, 0.6, 2.5, 5.9], "r²SCAN": [12.8, 6.3, 12.7, 0.6, 2.2, 5.5]}, "relaxation_volume_Å3": {"HSE06": 8.3, "DD-r²SCAN": 8.4, "r²SCAN": 8.2}, "relaxation_volume_with_the_Fermi_level_at_the_conduction_band_Å3": {"HSE06": 15.3, "DD-r²SCAN": 15.4, "r²SCAN": 15.0}, "slopes_of_the_formation_energy": {"meV_per_%_of_biaxial_strain": {"(0 0 1)": {"HSE06": -121, "DD-r²SCAN": -132, "r²SCAN": -121}}, "meV_per_%_of_strain_under_uniaxial_stress": {"[1 0 0]": {"HSE06": -86, "DD-r²SCAN": -92, "r²SCAN": -85}, "[1 1 0]": {"HSE06": -85, "DD-r²SCAN": -90, "r²SCAN": -84}, "[0 1 0]": {"HSE06": 42, "DD-r²SCAN": 41, "r²SCAN": 39}}}}, {"charge": 0, "net_spin_μB": 1, "structure_in_HSE06": {"point_group_within_0.04_Å": "m", "in_words": "One Ca has 4 N at 2.19 to 2.26 Å and 7 Al at 3.08 to 3.17 Å, and lies 0.19 Å from a site of Al, which in the perfect crystal has 4 neighbours at a mean 1.89 Å. One B has 3 N at 1.44 to 1.54 Å, and lies 0.65 Å from a site of Al, which in the perfect crystal has 4 neighbours at a mean 1.89 Å. The host's other largest moves are N by 0.55 Å and N by 0.31 Å. The largest moments, in μB, are 0.71 on N.", "nearest_atoms_Å": ["B 1.00 0.58 -1.10", "Ca -1.00 -0.58 1.10", "N 0.83 0.48 0.33", "N 1.90 -0.46 -1.78", "N 0.55 1.88 -1.78", "N -2.89 0.40 0.58", "N -1.10 -2.70 0.58", "N -1.09 -0.63 3.36", "Al 2.10 -0.61 1.21", "Al 0.52 2.12 1.20", "N -1.37 -0.79 -1.87", "Al -2.79 0.31 -1.24", "Al -1.13 -2.57 -1.24", "Al -2.70 2.08 1.24", "Al 0.45 -3.38 1.24", "Al 0.45 0.26 3.78"]}, "Bader_charges_and_volumes_in_HSE06": "Ca +1.46 e and 11.3 Å³; B +2.22 e and 2.1 Å³", "elastic_dipole_eV": {"HSE06": [16.9, 10.3, 6.8, 0.9, 1.6, 5.7], "DD-r²SCAN": [17.7, 10.9, 7.2, 0.9, 1.6, 5.9], "r²SCAN": [16.6, 10.1, 6.4, 0.9, 1.5, 5.6]}, "relaxation_volume_Å3": {"HSE06": 8.4, "DD-r²SCAN": 8.4, "r²SCAN": 8.2}, "slopes_of_the_formation_energy": {"meV_per_%_of_biaxial_strain": {"(0 0 1)": {"HSE06": -233, "DD-r²SCAN": -246, "r²SCAN": -232}}, "meV_per_%_of_strain_under_uniaxial_stress": {"[1 0 0], [1 1 0]": {"HSE06": -126, "DD-r²SCAN": -132, "r²SCAN": -124}, "[0 1 0]": {"HSE06": 3, "DD-r²SCAN": 1, "r²SCAN": 1}}}}, {"charge": -1, "net_spin_μB": 0, "structure_in_HSE06": {"point_group_within_0.1_Å": "m", "in_words": "One Ca has 4 N at 2.19 to 2.32 Å and 6 Al at 2.96 to 3.16 Å, and lies 0.29 Å from a site of Al, which in the perfect crystal has 4 neighbours at a mean 1.89 Å. One B has 3 N at 1.45 to 1.56 Å, and lies 0.57 Å from a site of Al, which in the perfect crystal has 4 neighbours at a mean 1.89 Å. The host's other largest moves are N by 0.57 Å, N by 0.31 Å and N by 0.31 Å.", "nearest_atoms_Å": ["B 0.96 0.55 -1.04", "Ca -0.96 -0.55 1.04", "N 0.89 0.52 0.40", "N 1.94 -0.45 -1.72", "N 0.58 1.91 -1.72", "N -2.88 0.42 0.63", "N -1.07 -2.70 0.63", "N -1.06 -0.61 3.36", "Al 2.14 -0.58 1.27", "Al 0.56 2.14 1.27", "Al -2.69 0.27 -1.21", "Al -1.11 -2.46 -1.21", "Al -2.67 2.09 1.29", "Al 0.48 -3.36 1.29"]}, "Bader_charges_and_volumes_in_HSE06": "Ca +1.46 e and 11.1 Å³; B +2.22 e and 2.1 Å³", "elastic_dipole_eV": {"HSE06": [19.5, 12.2, -3.8, 0.9, 1.6, 6.3], "DD-r²SCAN": [20.6, 12.9, -3.8, 1.0, 1.7, 6.6], "r²SCAN": [19.5, 12.1, -4.2, 0.9, 1.6, 6.4]}, "relaxation_volume_Å3": {"HSE06": 6.4, "DD-r²SCAN": 6.5, "r²SCAN": 6.3}, "relaxation_volume_with_the_Fermi_level_at_the_conduction_band_Å3": {"HSE06": -0.6, "DD-r²SCAN": -0.5, "r²SCAN": -0.4}, "slopes_of_the_formation_energy": {"meV_per_%_of_biaxial_strain": {"(0 0 1)": {"HSE06": -340, "DD-r²SCAN": -357, "r²SCAN": -339}}, "meV_per_%_of_strain_under_uniaxial_stress": {"[1 0 0], [1 1 0]": {"HSE06": -168, "DD-r²SCAN": -176, "r²SCAN": -168}, "[0 1 0]": {"HSE06": -26, "DD-r²SCAN": -28, "r²SCAN": -26}}}}], "levels": [{"transition": "(+1/0)", "above_the_valence_band_eV": {"HSE06": 0.49, "DD-r²SCAN": 1.02, "r²SCAN": 0.08}, "growth_of_its_distance_from_the_valence_band_meV_per_GPa": {"HSE06": 0, "DD-r²SCAN": 0, "r²SCAN": 0}, "growth_of_its_distance_from_the_conduction_band_meV_per_GPa": {"HSE06": 43, "DD-r²SCAN": 44, "r²SCAN": 42}}, {"transition": "(0/-1)", "above_the_valence_band_eV": {"HSE06": 1.55, "DD-r²SCAN": 2.12, "r²SCAN": 1.05}, "growth_of_its_distance_from_the_valence_band_meV_per_GPa": {"HSE06": -12, "DD-r²SCAN": -12, "r²SCAN": -12}, "growth_of_its_distance_from_the_conduction_band_meV_per_GPa": {"HSE06": 56, "DD-r²SCAN": 56, "r²SCAN": 54}}], "agreement_of_the_methods": "Each of the defect's volumes and slopes has 3 methods. Of the 16 that aren't close to zero, they agree on every sign, and their range is a median 5% of the largest size. They agree on the order of the charges' volumes.", "series_in_HSE06": {"hydrostatic_pressure": {"volume_change_%": [-1.5, 0.0, 1.5], "pressure_GPa": [3.27, 0.0, -3.08], "band_gap_eV": [5.761, 5.623, 5.485], "charge_+1": {"change_in_formation_energy_meV": [164, 0, -166], "the_same_at_the_conduction_band_meV": [302, 0, -304], "mean_distance_from_Ca_to_its_4_nearest_N_Å": [2.217, 2.231, 2.244], "mean_distance_from_B_to_its_3_nearest_N_Å": [1.499, 1.505, 1.51]}, "charge_0": {"change_in_formation_energy_meV": [165, 0, -167], "mean_distance_from_Ca_to_its_4_nearest_N_Å": [2.211, 2.224, 2.237], "mean_distance_from_B_to_its_3_nearest_N_Å": [1.498, 1.504, 1.509]}, "charge_-1": {"change_in_formation_energy_meV": [122, 0, -130], "mean_distance_from_Ca_to_its_4_nearest_N_Å": [2.222, 2.235, 2.249], "mean_distance_from_B_to_its_3_nearest_N_Å": [1.519, 1.521, 1.524]}, "(+1/0)_above_the_valence_band_eV": [0.488, 0.486, 0.486], "(0/-1)_above_the_valence_band_eV": [1.509, 1.552, 1.589]}, "biaxial_strain_on_(0 0 1)": {"strain_%": [-2.0, -1.0, 0.0, 1.0, 2.0], "stress_GPa": [-10.51, -5.05, 0.0, 4.65, 8.92], "volume_change_per_unit_strain": 1.42, "band_gap_eV": [6.014, 5.84, 5.623, 5.405, 5.189], "rise_of_the_valence_top_beyond_its_mean_slope_meV": [28, -2, 0, -4, -15], "charge_+1": {"change_in_formation_energy_meV": [211, 105, 0, -137, -302], "the_same_at_the_conduction_band_meV": [603, 322, 0, -354, -735], "mean_distance_from_Ca_to_its_4_nearest_N_Å": [2.201, 2.215, 2.231, 2.247, 2.264], "mean_distance_from_B_to_its_3_nearest_N_Å": [1.495, 1.5, 1.505, 1.509, 1.514]}, "charge_0": {"change_in_formation_energy_meV": [414, 221, 0, -244, -506], "mean_distance_from_Ca_to_its_4_nearest_N_Å": [2.196, 2.209, 2.224, 2.239, 2.255], "mean_distance_from_B_to_its_3_nearest_N_Å": [1.494, 1.499, 1.504, 1.508, 1.513]}, "charge_-1": {"change_in_formation_energy_meV": [451, 324, 0, -349, -711], "mean_distance_from_Ca_to_its_4_nearest_N_Å": [2.188, 2.216, 2.235, 2.254, 2.272], "mean_distance_from_B_to_its_3_nearest_N_Å": [1.61, 1.525, 1.521, 1.521, 1.523]}, "(+1/0)_above_the_valence_band_eV": [0.689, 0.603, 0.486, 0.379, 0.282], "(0/-1)_above_the_valence_band_eV": [1.589, 1.655, 1.552, 1.448, 1.347]}, "uniaxial_stress_along_[1 0 0]_unless_another_is_named": {"strain_%": [-1.0, 0.0, 1.0], "stress_GPa": [-3.53, 0.0, 3.35], "volume_change_per_unit_strain": 0.51, "band_gap_eV": [5.698, 5.623, 5.544], "charge_+1": {"direction": ["[0 1 0]", null, "[1 0 0]"], "change_in_formation_energy_meV": [-50, 0, -96], "the_same_at_the_conduction_band_meV": [26, 0, -174], "mean_distance_from_Ca_to_its_4_nearest_N_Å": [2.227, 2.231, 2.238], "mean_distance_from_B_to_its_3_nearest_N_Å": [1.5, 1.505, 1.505]}, "charge_0": {"direction": ["[0 1 0]", null, "[1 0 0]"], "change_in_formation_energy_meV": [-7, 0, -133], "mean_distance_from_Ca_to_its_4_nearest_N_Å": [2.22, 2.224, 2.23], "mean_distance_from_B_to_its_3_nearest_N_Å": [1.499, 1.504, 1.504]}, "charge_-1": {"direction": ["[0 1 0]", null, "[1 0 0]"], "change_in_formation_energy_meV": [21, 0, -174], "mean_distance_from_Ca_to_its_4_nearest_N_Å": [2.231, 2.235, 2.243], "mean_distance_from_B_to_its_3_nearest_N_Å": [1.516, 1.521, 1.518]}, "(+1/0)_above_the_valence_band_eV": [0.529, 0.486, 0.449], "(0/-1)_above_the_valence_band_eV": [1.581, 1.552, 1.511]}}, "run_times": ["HSE06 relaxation and search for lower states of the perfect supercell, in the DFT code (300 atoms): 30 s on one H100.", "HSE06 relaxation and search for lower states, in the DFT code, 4 runs (300 atoms): 33 to 38 s each on one H100.", "HSE06 relaxations and searches for lower states under strain of the perfect supercell, in the DFT code, 4 runs (300 atoms): 50 to 97 s each on one H200.", "HSE06 relaxations and searches for lower states under strain, in the DFT code, 3 runs (300 atoms): 199 to 208 s each on one H100.", "DD-r²SCAN relaxation and search for lower states of the perfect supercell, in the DFT code (300 atoms): 43 s on one H200.", "DD-r²SCAN relaxation and search for lower states, in the DFT code, 3 runs (300 atoms): 44 to 52 s each on one H100.", "r²SCAN relaxation and search for lower states of the perfect supercell, in the DFT code (300 atoms): 66 s on 16 vCPUs (AMD EPYC).", "r²SCAN relaxation and search for lower states, in the DFT code, 3 runs (300 atoms): 153 to 321 s each on 16 vCPUs (Intel Xeon 6975P-C, Intel Xeon Platinum 8124M)."]}